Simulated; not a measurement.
{"material": "Pm-3m HfRu(111) on Imma MgB₇(001)", "family": "metals on semiconductors and insulators", "design": {"substrate": "MgB7", "film": "HfRu", "fit": 1}, "method": "One abrupt interface between two stoichiometric slabs in vacuum, at 0 K, with the film strained to the substrate. Indices are on the axes of each space group's standard setting. Each crystal was relaxed beforehand in r²SCAN+rVV10 in VASP. The learned potential PET-MAD ranked its faces and endings, and with D3 chose the arrangement, and but for magnetic metals and some other magnets set the film's thinning and inner displacements and each slab's far face, which DFT holds as they are. r²SCAN+rVV10 in our DFT code (PAW, 480 eV, dipole correction) relaxed up to 6 Å on each side of the interface, and the same atoms of each slab alone, for up to three pairs of endings. The values are those of the pair with the highest work of separation less the cost of its two cuts, which is the potential's less what the bare slabs gain in DFT. Band edges are those of the unstrained bulk crystals in HSE06, plus any spin–orbit shift from r²SCAN in VASP, lined up by the atoms' potentials in each slab's middle, and followed to the interface along any field there.", "check_against_measurements": {"summary": "The barriers were compared with published measurements on 249 pairs, whatever face was measured and with a pair's two barriers related by its measured gap, and were 0.45 eV off for electrons and 0.53 for holes (root mean square), with the largest misses on wide gaps. Their differences between two substrates under one metal beat predicting none, though for electrons only narrowly without the gaps of over 5 eV, but those between two metals on one substrate didn't: they were 0.44 eV off against 0.38, though 70% of those measured at 0.2 eV or more had the right sign. The works were compared with those of 62 pairs, mostly from liquid drops on ceramics or glass and then raised by 28% (the median by which the solid metals' calculated surface energies exceed their liquids' measured surface tensions), and were 0.76 J/m² too high on average, most of all on nitrides, SiC and diamond, and their differences were worse than predicting none (1.04 against 0.54 J/m²). The dipole is unchecked. Where two metals' barriers were calculated to differ by 0.65 eV or more, the measured difference was typically a third of that, so a ranking of metals is the calculation's, and may not hold in real contacts. The 25 electron barriers that were calculated at 0.6 eV or less, with 1.5 eV or more for holes, were 0.5 eV too low on average. About a fifth of the library was added after this comparison: most of its magnets, ordered alloys and semimetals, every crystal of over 24 atoms, and those with Pr, Nd or a noble gas. Eleven electron barriers with those metals, seven of them Cr's, were then 0.77 eV off, or 0.43 without Cr on BN, which was 2.2 eV too low. Three more were stopped unfinished.", "properties": {"electron barrier": {"bar": "missed, with an error in a change of substrate of 0.63 eV, against a bar of 0.40 and 1.31 for predicting no change", "least_change_taken_as_resolved": "0.65 eV"}, "hole barrier": {"bar": "missed, with an error in a change of substrate of 0.80 eV, against a bar of 0.40 and 1.71 for predicting no change", "least_change_taken_as_resolved": "0.8 eV"}}, "failed": {"a barrier's change between two metals on one substrate": "an error of 0.44 eV, against a bar of 0.40 and 0.38 for predicting no change", "work of separation": "an error in a change of 1.04 J/m², against a bar of 0.45 and 0.54 for predicting no change"}}, "known_limit": "Against measurements of liquid metals on crystals with a gap, this method's works of separation did worse than predicting no change. They are those of ideal, clean faces, and can be many times the measured ones, above all on diamond, SiC and nitrides. Our DFT code often warns that a k-mesh, which is shifted off Γ, lacks the crystal's symmetry. For 107 bulk crystals with that warning, the HSE06 gaps were within 0.1 eV of VASP's. Its effect on the slabs is untested.", "warnings": ["Only those faces of MgB₇ that have small cells were tried, so it may have one of lower energy.", "Nothing tests how far the two crystals would react in time, or whether this interface could be grown. Other faces, endings or oxygen contents can give very different values."], "caution": "Some of these results are doubtful; see the notes after them.", "substrate": {"formula": "MgB7", "space_group": "Imma", "lattice_lengths_A": [5.954, 10.416, 8.092], "face": "(001)", "cells_in_the_ending": 1, "outer_planes_before_relaxing": "Mg, B₆ at 0.7 Å, MgB₂ at 1.0 Å, B₆ at 1.7 Å (the cut goes through a plane of Mg₂, and leaves it partly filled, with Mg)", "on_the_relaxed_bare_face": "each element's outermost atom lies at a depth of 0.0 Å for Mg and 0.8 Å for B", "hse06_gap_eV": 2.15, "r2scan_rvv10_gap_without_spin_orbit_coupling_eV": 1.67, "spin_orbit_coupling_included": false, "bare_ionisation_energy_eV": 5.49, "bare_electron_affinity_eV": 3.34}, "film": {"formula": "HfRu", "space_group": "Pm-3m", "lattice_lengths_A": [3.219, 3.219, 3.219], "face": "(111)", "cells_in_the_ending": 1, "outer_planes_before_relaxing": "Ru, Hf at 0.9 Å, Ru at 1.9 Å, Hf at 2.8 Å", "on_the_relaxed_bare_face": "each element's outermost atom lies at a depth of 0.0 Å for Ru and 0.7 Å for Hf", "note": "The lattice lengths are the unstrained crystal's, and the bare levels the strained film's.", "bare_work_function_eV": 4.17}, "fit": "7 cells of HfRu(111) on 2 of MgB₇(001), with [12-3] along [100], in 124.0 Å² and 354 atoms; the film is strained by −0.2% and −1.1% in the plane and +0.8% along its normal", "values": {"electron_barrier_eV": 0.95, "hole_barrier_eV": 1.2, "work_of_separation_J_per_m2": 4.07, "shortest_distance_across_A": 2.08, "interface_dipole_eV": -0.12}, "standard_errors": {}, "definitions": {"electron_barrier_eV": "The substrate's conduction edge less the Fermi level.", "hole_barrier_eV": "The Fermi level less the substrate's valence edge.", "work_of_separation_J_per_m2": "The energy to part the interface into two relaxed slabs, with the film still strained.", "shortest_distance_across_A": "The shortest distance between an atom of the substrate and one of the film.", "interface_dipole_eV": "How far joining raises the film's levels against the substrate's, from where a common vacuum level puts them."}, "search": ["the learned potential PET-MAD, with D3's dispersion, relaxed 32 placings of 2 pairs of endings, and has a work of separation of 4.30 J/m² for this one", "MgB₇ ends, before relaxing and in one cell of its face, in Mg, B₆ at 0.7 Å, MgB₂ at 1.0 Å, B₆ at 1.7 Å (the cut goes through a plane of Mg₂, and leaves it partly filled, with Mg)", "HfRu ends, before relaxing and in one cell of its face, in Ru, Hf at 0.9 Å, Ru at 1.9 Å, Hf at 2.8 Å"], "other_endings": ["in the same DFT with HfRu ending in Hf, Ru at 0.9 Å, Hf at 1.9 Å, Ru at 2.8 Å, which ranks 0.86 J/m² behind: electron barrier 0.27 eV, hole barrier 1.89 eV, dipole −0.36 eV and work of separation 3.19 J/m², with a bare work function of 3.24 eV for HfRu and Hf–B nearest across (its joined cell's furthest atom, of Hf, moved 1.76 Å; less sure, for a field in a slab, states deep in a bare slab's gap, a rearranged joined cell and the start of a reaction or of mixing)"], "bonding": "shortest distance across 2.08 Å (Ru–B, the film's atom first); contacts within 1.17 times their covalent radii and 0.7 Å of both atoms' shortest: Ru–B 14.5 per nm² at 2.08–2.67 Å, Ru–Mg 7.3 per nm² at 2.41–2.89 Å, Hf–B 11.3 per nm² at 2.44–2.98 Å, Hf–Mg 5.6 per nm² at 2.84–3.14 Å", "structure": {"cell_A": [[-11.909, 0.0, 0.0], [-5.954, -10.416, 0.0], [0.0, 0.0, 43.2]], "symbols": "Mg B B B B B B Mg B B B B B B B B B B B B B B B B Mg B B B B B B Mg Mg B B B B B B Mg B B B B B B B B B B B B B B B B Mg B B B B B B Mg Mg B B B B B B Mg B B B B B B B B B B B B B B B B Mg B B B B B B Mg Mg B B B B B B Mg B B B B B B B B B B B B B B B B Mg B B B B B B Mg Mg B B B B B B Mg B B B B B B B B B B B B B B B B Mg B B B B B B Mg Mg B B B B B B Mg B B B B B B B B B B B B B B B B Mg B B B B B B Mg Mg B B B B B B Mg B B B B B B B B B B B B B B B B Mg B B B B B B Mg Mg B B B B B B Mg B B B B B B B B B B B B B B B B Mg B B B B B B Mg Hf Ru Hf Ru Hf Ru Hf Ru Hf Ru Hf Ru Hf Ru Hf Ru Hf Ru Hf Ru Hf Ru Hf Ru Hf Ru Hf Ru Hf Ru Hf Ru Hf Ru Hf Ru Hf Ru Hf Ru Hf Ru Hf Ru Hf Ru Hf Ru Hf Ru Hf Ru Hf Ru Hf Ru Hf Ru Hf Ru Hf Ru Hf Ru Hf Ru Hf Ru Hf Ru Hf Ru Hf Ru Hf Ru Hf Ru Hf Ru Hf Ru Hf Ru Hf Ru Hf Ru Hf Ru Hf Ru Hf Ru Hf Ru Hf Ru", "substrate_atoms": 256, "positions_from_the_learned_potential_A": [[-7.69, -7.81, 7.18], [-8.93, -9.62, 7.78], [-8.94, -6.0, 7.78], [-9.78, -0.63, 7.95], [-8.1, -4.56, 7.95], [-8.1, -0.65, 7.95], [-9.78, -4.58, 7.95], [-5.89, -2.63, 8.04], [-11.89, -6.98, 8.41], [-5.94, -8.64, 8.41], [-7.4, -9.6, 8.72], [-10.45, -6.06, 8.7], [-10.45, -9.56, 8.7], [-7.41, -6.03, 8.72], [-8.94, -1.75, 9.02], [-8.94, -3.46, 9.02], [-8.94, -8.67, 9.31], [-8.94, -6.96, 9.31], [-10.45, -0.8, 9.53], [-7.42, -4.39, 9.54], [-7.42, -0.82, 9.54], [-10.45, -4.41, 9.53], [-11.91, -3.69, 10.11], [-11.91, -1.53, 10.1], [-5.9, -7.81, 10.56], [-8.0, -9.74, 10.44], [-9.86, -5.89, 10.44], [-9.86, -9.74, 10.44], [-8.01, -5.89, 10.44], [-8.93, -0.83, 10.58], [-8.93, -4.38, 10.58], [-10.41, -2.6, 11.19], [-7.45, -2.6, 11.19], [-11.91, -4.34, 11.78], [-11.91, -0.86, 11.77], [-6.89, -5.87, 11.87], [-10.97, -9.76, 11.88], [-10.97, -5.87, 11.87], [-6.9, -9.75, 11.87], [-8.93, -7.81, 12.1], [-8.93, -1.48, 12.26], [-8.93, -3.73, 12.26], [-10.44, -4.39, 12.83], [-7.43, -0.81, 12.83], [-7.43, -4.39, 12.83], [-10.44, -0.81, 12.83], [-11.91, -6.94, 13.0], [-11.91, -8.68, 13.0], [-11.91, -3.48, 13.39], [-11.91, -1.73, 13.39], [-7.43, -6.02, 13.56], [-10.44, -9.6, 13.56], [-10.44, -6.02, 13.56], [-7.43, -9.6, 13.56], [-8.93, -8.94, 14.13], [-8.93, -6.68, 14.13], [-8.93, -2.6, 14.29], [-10.98, -4.54, 14.52], [-6.88, -0.67, 14.52], [-6.88, -4.54, 14.52], [-10.98, -0.67, 14.52], [-11.91, -6.07, 14.62], [-5.95, -9.56, 14.62], [-7.44, -7.81, 15.22], [-10.42, -7.81, 15.22], [-8.93, -9.56, 15.82], [-8.93, -6.07, 15.82], [-9.86, -0.67, 15.92], [-8.0, -4.54, 15.92], [-8.0, -0.67, 15.92], [-9.86, -4.54, 15.92], [-5.95, -2.6, 16.15], [-11.91, -6.68, 16.31], [-11.91, -8.94, 16.31], [-7.46, -9.6, 16.88], [-10.4, -6.02, 16.88], [-10.4, -9.6, 16.88], [-7.46, -6.02, 16.88], [-8.93, -1.73, 17.04], [-8.93, -3.48, 17.04], [-8.93, -8.68, 17.44], [-8.93, -6.94, 17.44], [-10.4, -0.81, 17.6], [-7.46, -4.39, 17.6], [-7.46, -0.81, 17.6], [-10.4, -4.39, 17.6], [-11.91, -3.73, 18.18], [-11.91, -1.48, 18.18], [-12.16, -7.83, 18.35], [-7.97, -9.75, 18.57], [-9.89, -5.85, 18.53], [-9.87, -9.76, 18.53], [-7.99, -5.86, 18.55], [-8.93, -0.87, 18.68], [-8.94, -4.34, 18.66], [-10.43, -2.59, 19.29], [-7.44, -2.58, 19.28], [-11.94, -4.39, 19.86], [-11.88, -0.87, 19.9], [-6.9, -5.87, 19.97], [-10.99, -9.72, 19.9], [-11.03, -5.9, 19.94], [-6.84, -9.77, 19.98], [-9.28, -7.69, 19.78], [-8.92, -1.55, 20.45], [-8.95, -3.71, 20.33], [-10.46, -4.47, 20.89], [-7.4, -0.81, 21.01], [-7.43, -4.36, 20.89], [-10.42, -0.87, 20.98], [-5.96, -6.93, 21.1], [-11.9, -8.68, 21.04], [-11.95, -3.55, 21.52], [-11.92, -1.79, 21.54], [-7.5, -5.98, 21.66], [-10.32, -9.51, 21.49], [-10.45, -6.14, 21.65], [-7.41, -9.61, 21.66], [-8.77, -8.63, 21.69], [-8.92, -6.96, 21.96], [-9.01, -3.36, 22.52], [-11.05, -4.76, 22.53], [-6.65, -0.62, 22.64], [-6.84, -4.37, 22.55], [-11.05, -0.74, 22.65], [-11.94, -6.29, 22.67], [-5.96, -9.63, 22.65], [-9.72, -8.63, 23.53], [-13.64, -7.81, 7.18], [-14.89, -9.62, 7.78], [-14.89, -6.0, 7.78], [-3.82, -0.63, 7.95], [-14.05, -4.56, 7.95], [-2.14, -0.65, 7.95], [-3.83, -4.58, 7.95], [-11.84, -2.63, 8.04], [-5.94, -6.98, 8.41], [-11.89, -8.64, 8.41], [-13.36, -9.6, 8.72], [-4.5, -6.06, 8.7], [-16.41, -9.56, 8.7], [-13.36, -6.03, 8.72], [-2.98, -1.75, 9.02], [-2.99, -3.46, 9.02], [-14.89, -8.67, 9.31], [-14.89, -6.96, 9.31], [-4.49, -0.8, 9.53], [-13.38, -4.39, 9.54], [-1.47, -0.82, 9.54], [-4.49, -4.41, 9.53], [-5.96, -3.69, 10.11], [-5.96, -1.53, 10.1], [-11.86, -7.81, 10.56], [-13.96, -9.74, 10.44], [-3.91, -5.89, 10.44], [-15.82, -9.74, 10.44], [-13.96, -5.89, 10.44], [-2.98, -0.83, 10.58], [-2.98, -4.38, 10.58], [-4.46, -2.6, 11.19], [-1.5, -2.6, 11.19], [-5.95, -4.34, 11.78], [-5.95, -0.86, 11.77], [-12.85, -5.87, 11.87], [-16.92, -9.76, 11.88], [-5.01, -5.87, 11.87], [-12.85, -9.75, 11.87], [-14.89, -7.81, 12.1], [-2.98, -1.48, 12.26], [-2.98, -3.73, 12.26], [-4.48, -4.39, 12.83], [-1.47, -0.81, 12.83], [-13.38, -4.39, 12.83], [-4.48, -0.81, 12.83], [-5.95, -6.94, 13.0], [-5.95, -8.68, 13.0], [-5.95, -3.48, 13.39], [-5.95, -1.73, 13.39], [-13.38, -6.02, 13.56], [-16.39, -9.6, 13.56], [-4.48, -6.02, 13.56], [-13.38, -9.6, 13.56], [-14.89, -8.94, 14.13], [-14.89, -6.68, 14.13], [-2.98, -2.6, 14.29], [-5.03, -4.54, 14.52], [-0.93, -0.67, 14.52], [-12.84, -4.54, 14.52], [-5.03, -0.67, 14.52], [-5.95, -6.07, 14.62], [-11.91, -9.56, 14.62], [-13.4, -7.81, 15.22], [-16.37, -7.81, 15.22], [-14.89, -9.56, 15.82], [-14.89, -6.07, 15.82], [-3.9, -0.67, 15.92], [-13.96, -4.54, 15.92], [-2.05, -0.67, 15.92], [-3.9, -4.54, 15.92], [-11.91, -2.6, 16.15], [-5.95, -6.68, 16.31], [-5.95, -8.94, 16.31], [-13.42, -9.6, 16.88], [-4.45, -6.02, 16.88], [-16.36, -9.6, 16.88], [-13.42, -6.02, 16.88], [-2.98, -1.73, 17.04], [-2.98, -3.48, 17.04], [-14.89, -8.68, 17.44], [-14.89, -6.94, 17.44], [-4.45, -0.81, 17.6], [-13.42, -4.39, 17.6], [-1.51, -0.81, 17.6], [-4.45, -4.39, 17.6], [-5.95, -3.73, 18.18], [-5.95, -1.48, 18.18], [-5.98, -7.86, 18.39], [-13.97, -9.75, 18.58], [-3.91, -5.89, 18.56], [-15.81, -9.76, 18.58], [-13.97, -5.88, 18.57], [-2.97, -0.86, 18.66], [-2.98, -4.35, 18.66], [-4.45, -2.59, 19.23], [-13.37, -2.61, 19.29], [-5.95, -4.35, 19.82], [-5.95, -0.83, 19.85], [-12.89, -5.89, 19.99], [-16.88, -9.78, 20.02], [-5.02, -5.89, 19.97], [-12.87, -9.76, 20.01], [-14.9, -7.9, 20.21], [-2.95, -1.51, 20.33], [-2.97, -3.71, 20.35], [-4.48, -4.41, 20.87], [-1.46, -0.84, 20.93], [-13.42, -4.42, 20.96], [-4.42, -0.76, 20.84], [-11.94, -6.99, 21.03], [-5.93, -8.68, 21.11], [-5.89, -3.42, 21.38], [-5.86, -1.68, 21.45], [-13.44, -6.09, 21.72], [-16.35, -9.65, 21.77], [-4.48, -5.99, 21.71], [-13.34, -9.58, 21.8], [-14.86, -8.73, 22.38], [-14.89, -6.88, 22.28], [-3.54, -2.63, 22.36], [-5.08, -4.53, 22.53], [-0.99, -0.67, 22.63], [-12.86, -4.65, 22.67], [-4.81, -0.52, 22.51], [-6.1, -5.91, 22.61], [-11.76, -9.47, 22.65], [-4.99, -7.59, 23.23], [-6.06, -4.65, 36.02], [-6.92, -2.16, 35.08], [-4.37, -2.66, 34.31], [-6.07, -4.64, 33.32], [-6.92, -2.16, 32.39], [-4.37, -2.66, 31.43], [-6.08, -4.64, 30.49], [-6.93, -2.16, 29.55], [-4.38, -2.67, 28.58], [-6.07, -4.66, 27.68], [-6.94, -2.21, 26.67], [-4.38, -2.68, 25.83], [-5.99, -4.7, 24.82], [-7.03, -2.33, 24.0], [-6.91, -9.12, 36.02], [-7.77, -6.63, 35.08], [-5.22, -7.12, 34.31], [-6.92, -9.11, 33.32], [-7.77, -6.63, 32.39], [-5.22, -7.12, 31.43], [-6.93, -9.1, 30.49], [-7.78, -6.62, 29.55], [-5.22, -7.11, 28.59], [-6.94, -9.08, 27.7], [-7.8, -6.62, 26.66], [-5.18, -7.16, 25.84], [-6.98, -9.19, 24.81], [-7.69, -6.7, 23.93], [-10.32, -6.14, 36.02], [-11.18, -3.65, 35.08], [-8.62, -4.15, 34.31], [-10.33, -6.13, 33.32], [-11.18, -3.65, 32.39], [-8.63, -4.14, 31.43], [-10.33, -6.13, 30.49], [-11.18, -3.65, 29.55], [-8.63, -4.15, 28.58], [-10.33, -6.11, 27.7], [-11.19, -3.63, 26.71], [-8.64, -4.15, 25.82], [-10.32, -5.97, 24.63], [-11.24, -3.45, 24.1], [-5.21, -0.19, 36.02], [-12.03, -8.11, 35.08], [-9.47, -8.61, 34.31], [-5.22, -0.18, 33.32], [-12.03, -8.11, 32.39], [-9.48, -8.61, 31.43], [-5.22, -0.18, 30.49], [-12.03, -8.11, 29.55], [-9.48, -8.6, 28.62], [-5.24, -0.19, 27.71], [-12.02, -8.06, 26.73], [-9.5, -8.59, 25.96], [-5.4, -0.24, 24.84], [-12.07, -7.96, 24.18], [-14.57, -7.63, 36.02], [-3.52, -5.14, 35.08], [-12.88, -5.64, 34.31], [-14.58, -7.62, 33.32], [-3.52, -5.14, 32.39], [-12.88, -5.63, 31.43], [-14.58, -7.62, 30.49], [-3.52, -5.14, 29.55], [-12.88, -5.61, 28.58], [-14.57, -7.61, 27.69], [-3.48, -5.15, 26.62], [-12.87, -5.58, 25.82], [-14.5, -7.65, 24.75], [-3.38, -5.16, 23.83], [-9.47, -1.68, 36.02], [-16.28, -9.6, 35.08], [-13.73, -10.1, 34.31], [-9.48, -1.67, 33.32], [-16.28, -9.6, 32.39], [-13.73, -10.1, 31.43], [-9.48, -1.66, 30.49], [-16.28, -9.6, 29.55], [-13.72, -10.1, 28.59], [-9.48, -1.67, 27.7], [-16.28, -9.6, 26.76], [-13.75, -10.1, 25.9], [-9.45, -1.62, 24.82], [-16.23, -9.72, 24.09], [-1.81, -3.16, 36.02], [-2.67, -0.67, 35.08], [-12.03, -1.17, 34.31], [-1.82, -3.15, 33.32], [-2.67, -0.67, 32.39], [-12.03, -1.17, 31.43], [-1.82, -3.15, 30.49], [-2.67, -0.67, 29.55], [-12.05, -1.16, 28.59], [-1.84, -3.14, 27.69], [-2.71, -0.68, 26.7], [-12.05, -1.14, 25.89], [-1.83, -3.12, 24.77], [-2.78, -0.74, 24.07]], "relaxed_positions_A": [[-7.69, -7.81, 7.18], [-8.93, -9.62, 7.78], [-8.94, -6.0, 7.78], [-9.78, -0.63, 7.95], [-8.1, -4.56, 7.95], [-8.1, -0.65, 7.95], [-9.78, -4.58, 7.95], [-5.89, -2.63, 8.04], [-11.89, -6.98, 8.41], [-5.94, -8.64, 8.41], [-7.4, -9.6, 8.72], [-10.45, -6.06, 8.7], [-10.45, -9.56, 8.7], [-7.41, -6.03, 8.72], [-8.94, -1.75, 9.02], [-8.94, -3.46, 9.02], [-8.94, -8.67, 9.31], [-8.94, -6.96, 9.31], [-10.45, -0.8, 9.53], [-7.42, -4.39, 9.54], [-7.42, -0.82, 9.54], [-10.45, -4.41, 9.53], [-11.91, -3.69, 10.11], [-11.91, -1.53, 10.1], [-5.9, -7.81, 10.56], [-8.0, -9.74, 10.44], [-9.86, -5.89, 10.44], [-9.86, -9.74, 10.44], [-8.01, -5.89, 10.44], [-8.93, -0.83, 10.58], [-8.93, -4.38, 10.58], [-10.41, -2.6, 11.19], [-7.45, -2.6, 11.19], [-11.91, -4.34, 11.78], [-11.91, -0.86, 11.77], [-6.89, -5.87, 11.87], [-10.97, -9.76, 11.88], [-10.97, -5.87, 11.87], [-6.9, -9.75, 11.87], [-8.93, -7.81, 12.1], [-8.93, -1.48, 12.26], [-8.93, -3.73, 12.26], [-10.44, -4.39, 12.83], [-7.43, -0.81, 12.83], [-7.43, -4.39, 12.83], [-10.44, -0.81, 12.83], [-11.91, -6.94, 13.0], [-11.91, -8.68, 13.0], [-11.91, -3.48, 13.39], [-11.91, -1.73, 13.39], [-7.43, -6.02, 13.56], [-10.44, -9.6, 13.56], [-10.44, -6.02, 13.56], [-7.43, -9.6, 13.56], [-8.93, -8.94, 14.13], [-8.93, -6.68, 14.13], [-8.93, -2.6, 14.29], [-10.98, -4.54, 14.52], [-6.88, -0.67, 14.52], [-6.88, -4.54, 14.52], [-10.98, -0.67, 14.52], [-11.91, -6.07, 14.62], [-5.95, -9.56, 14.62], [-7.44, -7.81, 15.22], [-10.42, -7.81, 15.22], [-8.93, -9.56, 15.82], [-8.93, -6.07, 15.82], [-9.86, -0.67, 15.92], [-8.0, -4.54, 15.92], [-8.0, -0.67, 15.92], [-9.86, -4.54, 15.92], [-5.95, -2.6, 16.15], [-11.91, -6.68, 16.31], [-11.91, -8.94, 16.31], [-7.46, -9.6, 16.88], [-10.4, -6.02, 16.88], [-10.4, -9.6, 16.88], [-7.46, -6.02, 16.88], [-8.93, -1.73, 17.04], [-8.93, -3.48, 17.04], [-8.93, -8.68, 17.44], [-8.93, -6.94, 17.44], [-10.4, -0.81, 17.6], [-7.46, -4.39, 17.6], [-7.46, -0.81, 17.6], [-10.4, -4.39, 17.6], [-11.91, -3.73, 18.18], [-11.91, -1.48, 18.18], [-12.07, -7.82, 18.35], [-7.98, -9.75, 18.57], [-9.88, -5.85, 18.54], [-9.86, -9.75, 18.54], [-8.0, -5.86, 18.56], [-8.93, -0.87, 18.69], [-8.94, -4.34, 18.66], [-10.44, -2.59, 19.32], [-7.43, -2.58, 19.31], [-11.93, -4.39, 19.86], [-11.88, -0.85, 19.89], [-6.91, -5.87, 20.0], [-10.98, -9.71, 19.92], [-11.01, -5.9, 19.95], [-6.84, -9.75, 19.99], [-9.17, -7.71, 19.81], [-8.91, -1.48, 20.41], [-8.94, -3.76, 20.31], [-10.46, -4.48, 20.91], [-7.4, -0.78, 21.0], [-7.44, -4.36, 20.92], [-10.42, -0.83, 20.99], [-5.97, -6.92, 21.14], [-11.91, -8.67, 21.05], [-11.95, -3.55, 21.49], [-11.93, -1.77, 21.52], [-7.52, -5.99, 21.71], [-10.35, -9.5, 21.55], [-10.45, -6.14, 21.65], [-7.43, -9.59, 21.68], [-8.8, -8.64, 21.77], [-8.94, -6.94, 22.01], [-9.09, -2.99, 22.37], [-11.05, -4.73, 22.55], [-6.7, -0.62, 22.66], [-6.86, -4.31, 22.6], [-11.07, -0.73, 22.65], [-11.92, -6.29, 22.7], [-5.98, -9.63, 22.69], [-9.79, -8.58, 23.59], [-13.64, -7.81, 7.18], [-14.89, -9.62, 7.78], [-14.89, -6.0, 7.78], [-3.82, -0.63, 7.95], [-14.05, -4.56, 7.95], [-2.14, -0.65, 7.95], [-3.83, -4.58, 7.95], [-11.84, -2.63, 8.04], [-5.94, -6.98, 8.41], [-11.89, -8.64, 8.41], [-13.36, -9.6, 8.72], [-4.5, -6.06, 8.7], [-16.41, -9.56, 8.7], [-13.36, -6.03, 8.72], [-2.98, -1.75, 9.02], [-2.99, -3.46, 9.02], [-14.89, -8.67, 9.31], [-14.89, -6.96, 9.31], [-4.49, -0.8, 9.53], [-13.38, -4.39, 9.54], [-1.47, -0.82, 9.54], [-4.49, -4.41, 9.53], [-5.96, -3.69, 10.11], [-5.96, -1.53, 10.1], [-11.86, -7.81, 10.56], [-13.96, -9.74, 10.44], [-3.91, -5.89, 10.44], [-15.82, -9.74, 10.44], [-13.96, -5.89, 10.44], [-2.98, -0.83, 10.58], [-2.98, -4.38, 10.58], [-4.46, -2.6, 11.19], [-1.5, -2.6, 11.19], [-5.95, -4.34, 11.78], [-5.95, -0.86, 11.77], [-12.85, -5.87, 11.87], [-16.92, -9.76, 11.88], [-5.01, -5.87, 11.87], [-12.85, -9.75, 11.87], [-14.89, -7.81, 12.1], [-2.98, -1.48, 12.26], [-2.98, -3.73, 12.26], [-4.48, -4.39, 12.83], [-1.47, -0.81, 12.83], [-13.38, -4.39, 12.83], [-4.48, -0.81, 12.83], [-5.95, -6.94, 13.0], [-5.95, -8.68, 13.0], [-5.95, -3.48, 13.39], [-5.95, -1.73, 13.39], [-13.38, -6.02, 13.56], [-16.39, -9.6, 13.56], [-4.48, -6.02, 13.56], [-13.38, -9.6, 13.56], [-14.89, -8.94, 14.13], [-14.89, -6.68, 14.13], [-2.98, -2.6, 14.29], [-5.03, -4.54, 14.52], [-0.93, -0.67, 14.52], [-12.84, -4.54, 14.52], [-5.03, -0.67, 14.52], [-5.95, -6.07, 14.62], [-11.91, -9.56, 14.62], [-13.4, -7.81, 15.22], [-16.37, -7.81, 15.22], [-14.89, -9.56, 15.82], [-14.89, -6.07, 15.82], [-3.9, -0.67, 15.92], [-13.96, -4.54, 15.92], [-2.05, -0.67, 15.92], [-3.9, -4.54, 15.92], [-11.91, -2.6, 16.15], [-5.95, -6.68, 16.31], [-5.95, -8.94, 16.31], [-13.42, -9.6, 16.88], [-4.45, -6.02, 16.88], [-16.36, -9.6, 16.88], [-13.42, -6.02, 16.88], [-2.98, -1.73, 17.04], [-2.98, -3.48, 17.04], [-14.89, -8.68, 17.44], [-14.89, -6.94, 17.44], [-4.45, -0.81, 17.6], [-13.42, -4.39, 17.6], [-1.51, -0.81, 17.6], [-4.45, -4.39, 17.6], [-5.95, -3.73, 18.18], [-5.95, -1.48, 18.18], [-5.96, -7.84, 18.37], [-13.96, -9.76, 18.57], [-3.91, -5.88, 18.57], [-15.8, -9.76, 18.58], [-13.97, -5.88, 18.57], [-2.97, -0.86, 18.65], [-2.98, -4.35, 18.66], [-4.46, -2.59, 19.27], [-13.37, -2.61, 19.33], [-5.95, -4.36, 19.85], [-5.95, -0.82, 19.86], [-12.87, -5.91, 19.99], [-16.88, -9.75, 20.04], [-5.03, -5.89, 19.99], [-12.86, -9.74, 20.01], [-14.8, -7.86, 20.16], [-2.96, -1.44, 20.31], [-2.98, -3.77, 20.34], [-4.49, -4.41, 20.9], [-1.47, -0.81, 20.93], [-13.41, -4.44, 20.96], [-4.43, -0.74, 20.87], [-11.94, -6.99, 21.05], [-5.94, -8.68, 21.15], [-5.9, -3.42, 21.41], [-5.87, -1.67, 21.46], [-13.43, -6.1, 21.73], [-16.35, -9.63, 21.8], [-4.48, -5.99, 21.73], [-13.36, -9.56, 21.8], [-14.85, -8.68, 22.38], [-14.89, -6.88, 22.27], [-3.38, -2.63, 22.32], [-5.06, -4.51, 22.57], [-0.99, -0.69, 22.63], [-12.87, -4.65, 22.67], [-4.82, -0.53, 22.55], [-6.12, -5.89, 22.67], [-11.8, -9.44, 22.68], [-4.98, -7.58, 23.28], [-6.09, -4.62, 36.09], [-6.95, -2.13, 35.15], [-4.4, -2.63, 34.38], [-6.1, -4.61, 33.39], [-6.95, -2.13, 32.46], [-4.4, -2.62, 31.5], [-6.1, -4.61, 30.56], [-6.95, -2.13, 29.62], [-4.4, -2.63, 28.66], [-6.09, -4.63, 27.75], [-6.97, -2.18, 26.77], [-4.41, -2.64, 25.93], [-6.03, -4.67, 24.9], [-7.08, -2.35, 24.04], [-6.94, -9.08, 36.09], [-7.8, -6.59, 35.15], [-5.25, -7.09, 34.38], [-6.95, -9.07, 33.39], [-7.8, -6.59, 32.46], [-5.25, -7.09, 31.5], [-6.95, -9.07, 30.56], [-7.8, -6.59, 29.62], [-5.25, -7.07, 28.66], [-6.97, -9.06, 27.77], [-7.83, -6.59, 26.75], [-5.22, -7.12, 25.94], [-6.99, -9.17, 24.89], [-7.66, -6.73, 24.0], [-10.34, -6.11, 36.09], [-11.2, -3.62, 35.15], [-8.65, -4.12, 34.38], [-10.35, -6.1, 33.39], [-11.2, -3.62, 32.46], [-8.65, -4.11, 31.5], [-10.36, -6.09, 30.56], [-11.21, -3.61, 29.62], [-8.65, -4.13, 28.66], [-10.34, -6.08, 27.77], [-11.21, -3.6, 26.81], [-8.66, -4.11, 25.93], [-10.39, -5.95, 24.71], [-11.2, -3.48, 24.21], [-5.24, -0.15, 36.09], [-12.05, -8.08, 35.15], [-9.5, -8.58, 34.38], [-5.25, -0.14, 33.39], [-12.06, -8.08, 32.46], [-9.5, -8.58, 31.5], [-5.25, -0.14, 30.56], [-12.06, -8.08, 29.62], [-9.5, -8.57, 28.69], [-5.27, -0.16, 27.78], [-12.05, -8.04, 26.82], [-9.54, -8.57, 26.05], [-5.45, -0.21, 24.89], [-12.13, -7.94, 24.25], [-14.6, -7.59, 36.09], [-3.55, -5.11, 35.15], [-12.9, -5.6, 34.38], [-14.61, -7.58, 33.39], [-3.55, -5.1, 32.46], [-12.91, -5.6, 31.5], [-14.61, -7.58, 30.56], [-3.55, -5.1, 29.62], [-12.91, -5.58, 28.66], [-14.6, -7.58, 27.77], [-3.5, -5.11, 26.73], [-12.9, -5.56, 25.95], [-14.54, -7.61, 24.88], [-3.42, -5.08, 24.0], [-9.49, -1.64, 36.09], [-16.31, -9.57, 35.15], [-13.75, -10.07, 34.38], [-9.5, -1.63, 33.39], [-16.31, -9.57, 32.46], [-13.76, -10.06, 31.5], [-9.5, -1.63, 30.56], [-16.31, -9.57, 29.62], [-13.75, -10.07, 28.67], [-9.51, -1.65, 27.79], [-16.32, -9.57, 26.83], [-13.77, -10.08, 25.99], [-9.48, -1.61, 24.92], [-16.27, -9.73, 24.17], [-1.84, -3.13, 36.09], [-2.7, -0.64, 35.15], [-12.05, -1.14, 34.38], [-1.85, -3.12, 33.39], [-2.7, -0.64, 32.46], [-12.06, -1.14, 31.5], [-1.85, -3.12, 30.56], [-2.7, -0.64, 29.62], [-12.08, -1.13, 28.67], [-1.86, -3.11, 27.77], [-2.74, -0.65, 26.77], [-12.07, -1.12, 26.0], [-1.84, -3.07, 24.84], [-2.83, -0.71, 24.11]], "largest_force_eV_per_A": 0.029}, "notes_on_the_results": {"warnings": ["Alone, the slab of MgB₇ has states deep in its gap, as a face that isn't fully reconstructed does. Its bare levels, the dipole and the work may therefore be far from a real surface's, and so may the line-up where the crystals hardly bond."]}, "run_times": ["structure search with the learned potential PET-MAD and D3 (354 atoms): 948 s on 16 vCPUs (Intel Xeon).", "r²SCAN+rVV10 potentials and edges of a bulk crystal in our DFT code (32 atoms): 11 s on 16 vCPUs (Intel Xeon).", "HSE06 band edges of a bulk crystal in our DFT code (32 atoms): 22 s on 16 vCPUs (Intel Xeon).", "r²SCAN+rVV10 relaxation of a slab in our DFT code, 5 runs (98 to 354 atoms): 111 to 3,471 s each on 16 vCPUs (Intel Xeon).", "r²SCAN+rVV10 single point of a slab in our DFT code, 2 runs (354 atoms): 845 to 1,518 s each on 60 vCPUs (Intel Xeon).", "r²SCAN+rVV10 single point of a slab in our DFT code, 3 runs (98 to 256 atoms): 324 to 507 s each on 16 vCPUs (Intel Xeon)."]}